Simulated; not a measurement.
{"formula": "FeCm4OS6", "space_group": "P6_3mc", "property": "effective masses", "method": {"name": "r²SCAN without spin–orbit coupling or phonons, as the bare bands' conductivity masses, averaged over each edge's carriers at 300 K", "program": "The DFT code and BoltzTraP2 26.3.1"}, "notes": ["A carrier's mass is the harmonic mean over directions.", "The distance to the next band is the least at one k-point, among the states within 0.1 eV of the edge.", "The masses are averaged over magnetic domains.", "A density-of-states mass is that of one band with both spins which would hold as many carriers.", "The moments are held in their order, which a real crystal may have lost at 300 K. Another order, even of nearly the same energy, can halve or double a heavy mass.", "Values are capped at 50 mₑ. A heavier mass is only rough, and the interpolation's noise can make it far too light.", "In reality an actinide's 5f bands are much changed by spin–orbit coupling and by correlation, which are left out, so the figures for any edge that is made of them are only a rough guide.", "Coordinates of k are in the reciprocal axes of the conventional cell.", "The remaining notes are on the crystal's structure and ground state.", "Nearly all the compounds of Cm from which the hull is built are copies of like elements' compounds, so a missing competing phase is likelier than usual.", "r²SCAN can choose the wrong magnetic order, or give one to a crystal that really has none."], "caution": "Some of these results are doubtful; see the notes after them.", "values": {"electron_mass_mₑ": 4.7, "electron_masses_by_direction_mₑ": {"in the ab plane": "over 50", "along c": 1.6}, "electron_density_of_states_mass_mₑ": 5.5, "effective_density_of_conduction_states_at_300_K_per_cm3": 3.3e+20, "conduction_bottom_at": "M", "distance_to_the_next_conduction_band_of_its_spin_eV": 0.1, "distance_to_the_conduction_bottom_of_the_other_spin_eV": 1.27, "hole_mass_mₑ": 13, "hole_masses_by_direction_mₑ": {"in the ab plane": 34, "along c": 5.6}, "hole_density_of_states_mass_mₑ": 6.5, "effective_density_of_valence_states_at_300_K_per_cm3": 4.2e+20, "valence_top_at": "L", "distance_to_the_next_valence_band_of_its_spin_eV": 0.0, "distance_to_the_valence_top_of_the_other_spin_eV": 0.48}, "structure": {"cell": {"a": 9.222, "c": 6.637}, "sites": [["Fe", "2a", 0, 0, 0], ["Cm", "2b", "1/3", "2/3", 0.2019], ["Cm", "6c", 0.1974, 0.8026, 0.6727], ["O", "2b", "1/3", "2/3", 0.5488], ["S", "6c", 0.1227, 0.8773, 0.2768], ["S", "6c", 0.4683, 0.5317, 0.9512]], "relaxed_in": "r²SCAN", "starting_structure": "a guess, made by putting other elements into another crystal's structure, with its cell estimated from like compounds, by learned potentials and a fit to DFT's volumes"}, "ground_state": {"method": "r²SCAN", "program": "dft", "energy_above_hull_meV_per_atom": 40, "magnetic_order": "ferrimagnetic"}, "notes_on_the_results": {"notes": ["Electrons, whose edge lies at M: 220 mₑ in the ab plane and 1.59 along c, with a harmonic mean of 4.71. Their density-of-states mass, that of one band with both spins which would hold as many carriers as all their valleys do, is 5.52 mₑ. At the edge's own wavevector, the next band of its spin lies 0.25 eV higher. Among the states within 0.1 eV of the edge, that vertical distance falls to about 0.10 eV. The other spin's edge lies about 1.27 eV higher.", "HSE06 puts the valence top near k = (0.37, 0.27, 0), so the holes' masses may differ from these.", "The gap of these bands, 0.70 eV, is well under HSE06's, 2.50, so their edges may be other states than the real ones, or have other shapes.", "The remaining notes are on the crystal's structure and ground state.", "In its magnetic order, a distortion strains the crystal by up to 0.7% and shifts atoms by up to 0.08 Å, which is averaged out in the structure that is given.", "Without a U, the gap in r²SCAN of a compound with moments on an open d shell can be several times too narrow."], "on_the_method": {"known_error": "We have no test on magnets or on bands as narrow as its electrons' and holes', whose masses depend strongly on the functional, and whose real carriers often hop as small polarons."}}, "run_times": {"this_property": ["r²SCAN single point with band energies, 9 runs (24 atoms, 96 k-points, spin-polarised): from 3.4 min (bands at 160 k-points) to 14 min (bands at 262 k-points) on 16 vCPUs, summing to 86 min.", "BoltzTraP2, band interpolation and Boltzmann transport (24 atoms, 6 bands, 527 irreducible k-points): 5 s on 4 vCPUs (AMD EPYC).", "Together these used 23 vCPU-hours."]}}